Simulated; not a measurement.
{"reaction": "BBr3 + SiCl2 → BBr2SiBrCl2", "what": "Insertion in the gas: SiCl2 inserts into the B–Br bond.", "about": "One reaction of two uncharged molecules in the gas. The first is a precursor for atomic layer or chemical vapour deposition, a fragment of one or the product of its earlier exchanges, and the other a co-reactant, etchant, by-product or radical that it may meet. Such reactions run where doses overlap, and are only analogues of those on a surface. The reaction was listed by rule, so the same pair may react faster in another way, and its molecules may never have been made. Each is taken as a monomer, though some, such as BH3 and many of Al's, dimerise. Formulas show which atoms are joined, and no multiple bonds.", "method": {"program": "PySCF 2.15.1, in Gaussian basis sets with density fitting. Elements beyond Kr have scalar-relativistic core potentials, and lighter ones no relativity.", "search": "The learned potential OrbMol-v2 searched each molecule's shapes, conformers and spins. It sought the path from random guesses with the bonds half made, and by drawing the free molecules together, and followed each saddle down on both sides. Isomers of one complex are taken to interconvert freely.", "structures": "The lowest few forms of each molecule and the lowest path's saddles were relaxed in ωB97X-D3(BJ), in def2-TZVP with def2-SVP on C and H. So were that path's intermediates, and the reactants' complex and the deepest one where the potential binds them by over 34 kJ/mol, in one whole spin. That functional also gave the harmonic vibrations (by finite differences), the dipoles, the Mayer bond orders and the Hirshfeld charges, whose free atoms are spherical, spin-restricted Hartree–Fock ones.", "energies": "Single points on those structures in def2-TZVPD, with no counterpoise correction. ωB97M-V is the main method, and each molecule has the spin that is lowest in it. Open shells are unrestricted, and so is a singlet saddle, pair's complex or molecule with a partly filled d shell, where ωB97X-D3(BJ) finds that lower. Those states were tested for stability only in that functional, from which the others start. The d⁰ molecules of Cr, Ru and Os were tested too, unless a doubt says otherwise, but are taken as open shells only where all four functionals prefer that by 8 kJ/mol or more, since exact exchange favours it. Other singlet molecules are restricted and untested. r²SCAN has no exact exchange, and usually puts barriers too low. Spin–orbit coupling is left out, but for the levels of free O, OH and halogen atoms, which are from separate first-order PBE0 runs in our DFT code.", "CCSD(T)": "On restricted Hartree–Fock orbitals with a frozen core, in def2-TZVPP, plus MP2's change on going to def2-QZVPP. It isn't extrapolated to a complete basis. Transition metals' outer s and p shells, and the d shells of Ga to Br and In to I, are correlated in these valence bases with no counterpoise correction, which overbinds their saddles and complexes (by up to 26 kJ/mol, or 39%, in a few tests in MP2).", "thermal_terms": "Ideal gases at 1 bar, of rigid rotors with unscaled harmonic vibrations, each in one conformer. The entropy of modes under about 100 cm⁻¹ is damped by Grimme's formula. All the methods share these terms.", "rates": "Transition-state theory from the free reactants over each saddle, with Eckart's tunnelling. That is in series with their meeting, as hard spheres 5 Å across, and with the products' parting, by detailed balance with such a meeting (or for a single product, with its falling apart at kT/h). They're forward rates, in the limit of high pressure, with any complex in a steady state. An error of 10 kJ/mol changes one eightfold at 300 °C. The shared entropies' error can be tenfold too, and isn't in the spread."}, "known_errors": ["Against measurements on small molecules, ωB97M-V missed three of our five marks. Its reaction enthalpies are off by 7 kJ/mol on average (8%) in 27 cases with no transition metal, which passed, and by 20 (24%) in 14 with one, which missed. Its 16 rates of abstraction are off threefold on average, which passed. Its 12 other rates are off twentyfold, and their changes between like cases by 106%, which missed. The worst are its only two of transition metals: Ti(NMe2)4 with NH3 is ten million times too slow, for no known reason, and Fe(CO)4 with H2, which changes spin, 20,000 times too fast. Its 20 activation energies are off by 7 kJ/mol (42%), which missed. In that order CCSD(T), which lacks that Ti case, is off by 6%, 16%, elevenfold, eightfold and 21%. Four more cases have no calculated rate. Nearly all the rates are of silanes and germanes, and none is of Mo, W, Ru, Rh or Ir, nor of an exchange between centres, a silylation, an addition to an oxo or a transfer of O.", "In 47 random cases with a rate, most of them small, a separate search from other random starts gave one over ten times higher in 1 (2%), by 300,000 times, and over ten times lower in 2.", "DFT refines only the potential's lowest saddle for a stage, unless that fails. "], "molecules": {"BBr3": {"spin": "singlet", "reacting_bonds": ["B–Br 1.89 Å, order 1.38"], "charges_e": ["B +0.09"], "dipole_D": 0.0, "symmetry_number": 6}, "SiCl2": {"spin": "singlet", "dipole_D": 0.89, "symmetry_number": 2}, "BBr2SiBrCl2": {"spin": "singlet", "reacting_bonds": ["B–Si 2.00 Å, order 0.91", "Si–Br 2.20 Å, order 1.20"], "charges_e": ["B +0.01", "Si +0.24"], "dipole_D": 0.96, "symmetry_number": 1}}, "the_parted_bond_in_the_product": "B–Br 3.35 Å, order 0.04", "reaction_enthalpy_at_298_K_kJ_mol": {"ωB97M-V": -145.2, "PW6B95-D3(BJ)": -152.5, "PBE0-D3(BJ)": -167.6, "r²SCAN-D4": -168.4, "CCSD(T)": -156.3, "range": "23.2 kJ/mol, 15% of their mean size", "signs": "agree"}, "of_which_zero_point_kJ_mol": 6.3, "reaction_entropy_at_298_K_J_mol_K": -154.5, "ωB97M-V_reaction_free_energy_at_1_bar_kJ_mol": {"100 °C": -86.5, "200 °C": -69.7, "300 °C": -52.8, "400 °C": -36.0}, "paths": [{"whole_spin": "singlet", "tries": 192, "path": "The lowest found. A lower one may exist.", "stages": [{"saddle_between": "the reactants' complex and the product, by descents in DFT", "imaginary_mode_cm-1": "115i", "enthalpy_over_the_free_reactants_at_298_K_kJ_mol": {"ωB97M-V": -2.2, "PW6B95-D3(BJ)": -7.9, "PBE0-D3(BJ)": -15.1, "r²SCAN-D4": -10.5, "CCSD(T)": 0.0, "range": "15.1 kJ/mol, of values near zero", "signs": "too near zero to tell"}, "of_which_zero_point_kJ_mol": 0.8, "entropy_at_298_K_J_mol_K": -153.9, "parting": ["B–Br 1.93 Å, order 1.24"], "forming": ["B–Si 2.81 Å, order 0.18", "Si–Br 3.04 Å, order 0.18"], "charge_on_the_first_reactants_atoms_e": 0.05, "structure_Å": "Br 0.00 0.00 0.00; B 1.80 0.52 -0.27; Br 3.21 -0.59 0.44; Br 2.25 1.91 -1.48; Cl 2.18 0.63 3.90; Si 2.40 1.76 2.18; Cl 4.32 2.50 2.38"}]}], "rates": {"°C": [100, 200, 300, 400], "log10_rate_constant_cm3_per_molecule_and_s": {"ωB97M-V": [-14.3, -14.3, -14.4, -14.4], "PW6B95-D3(BJ)": [-13.5, -13.7, -13.8, -13.9], "PBE0-D3(BJ)": [-12.5, -12.9, -13.2, -13.4], "r²SCAN-D4": [-13.2, -13.4, -13.6, -13.7], "CCSD(T)": [-14.6, -14.6, -14.6, -14.5], "range": [2.1, 1.7, 1.4, 1.1]}, "ωB97M-V_log10_chance_per_collision": [-4.7, -4.8, -4.9, -4.9], "ωB97M-V_limited_at_300_°C_by": "a saddle", "ωB97M-V_tunnelling_factor_at_the_highest_saddle": [1.0, 1.0, 1.0, 1.0]}, "doubts": ["A single product has to lose its energy in collisions, so at a reactor's low pressure the rate can be far lower, or the product may fall apart in another way.", "Some of these results are doubtful; see the notes after them."], "notes_on_the_results": {"doubts": ["Its highest saddle lies below the free reactants in electronic energy, where transition-state theory overstates the rate. No barrier was sought on the way into the complex before it."]}, "run_times": ["search over shapes, conformers and spins, with the learned potential OrbMol-v2, 3 runs (3 to 7 atoms): 10 to 19 s each on 4 vCPUs (AMD EPYC).", "ωB97X-D3(BJ) relaxations and vibrations, and single points in four functionals, in PySCF, 2 runs (4 to 7 atoms): 130 to 834 s each on 8 vCPUs (AMD EPYC, Intel Xeon).", "ωB97X-D3(BJ) relaxations and vibrations, and single points in four functionals, in PySCF (3 atoms): 74 s on 4 vCPUs (AMD EPYC).", "search for a reaction's path, with the learned potential OrbMol-v2, 2 runs (7 atoms): 105 to 239 s each on 16 vCPUs (AMD EPYC).", "ωB97X-D3(BJ) saddle search and vibrations, and single points in four functionals, in PySCF (7 atoms): 2,964 s on 8 vCPUs (Intel Xeon).", "CCSD(T) in a triple-zeta basis, and MP2 in that and a quadruple-zeta one, in PySCF, 2 runs (7 atoms): 1,315 to 2,145 s each on 16 vCPUs (AMD EPYC, Intel Xeon).", "CCSD(T) in a triple-zeta basis, and MP2 in that and a quadruple-zeta one, in PySCF (4 atoms): 186 s on 8 vCPUs (AMD EPYC).", "CCSD(T) in a triple-zeta basis, and MP2 in that and a quadruple-zeta one, in PySCF (3 atoms): 32 s on 4 vCPUs (AMD EPYC)."]}